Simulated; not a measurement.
{"subject": "Segregation of C to the Σ7 (321)[-111] symmetric tilt boundary of Mo (bcc)", "series": ["Guests at the Σ7 (321)[-111] symmetric tilt boundary of Mo (bcc), in which the guest changes", "C at the grain boundaries of Mo (bcc), in which the boundary changes", "C at the Σ7 (321)[-111] symmetric tilt boundary of bcc metals, in which the host changes"], "method": "Plane-wave PAW r²SCAN, at a cutoff of 450 eV, with no spin–orbit coupling, zero-point energy or entropy. The periodic cell has 150 sites and one guest for every 0.93 nm² of the boundary, 9.3 Å from its images. Its size is fixed, and its second boundary, whose atoms are held, is 12.9 Å away. The learned potential PET-MAD proposed forms at the boundary from 164 starts. r²SCAN relaxed 19 of those forms, mostly the likeliest to be lowest. The perfect crystal, in a cell of 128 sites, was searched likewise. The starts had the guest both on sites and in holes, and an atom that it replaces goes to the perfect crystal. A guest beside a vacancy wasn't tried, and a large one may lie lower there. Relaxations ran to 0.015 eV/Å, looser than the program's default, on 4 k-points with a Gaussian smearing of 0.25 eV. Each energy is a single point on 26 k-points, at a smearing of 0.15 eV, with a search for lower electronic states, extrapolated to no smearing. In those the program solves a few k-points and interpolates to the rest, which isn't its default, and the search's trials take a coarser mesh. The other cells' meshes are about as dense. The other methods are such single points on r²SCAN's lowest structures, scaled to their own volume of Mo: PBEsol (390 eV, lengths × 0.9932) and RPBE (390 eV, lengths × 1.008). Neighbours are an element's atoms up to 1.25 times as far as its nearest. A segregation energy is a form's energy less that of the guest's lowest form in the perfect crystal, so a negative one means that the boundary binds it. Whether the guest would dissolve or precipitate isn't tested.", "known_errors": "In our tests on 14 cases in metals, twice the area moved the lowest segregation energy by 0.04 eV on average (6% of the mean size, and at most 0.20 eV), and the change in the work of separation by 0.05 eV on average (5% of the mean size, and at most 0.39 eV). Harder searches on other potentials found a form over 0.05 eV lower, in the bulk or at the boundary, in none of 40 random cases, and on the faces in 1 of 40.", "lab_check": "This sort missed its lab check, of segregation energies in metals. Differences between guests' enthalpies in one metal were off by 0.43 eV, or 139% of their measured size. The median of three of our higher-energy boundaries stood for a polycrystal. Ours is the lowest site's energy at 0 K, while a measurement is made hot, and averages over many sites.", "clean_boundary": {"method": "r²SCAN", "crystal": "bcc", "sigma": 7, "disorientation_deg": 38.21, "energy_J_m2": 1.988, "excess_volume_A": 0.24, "work_of_separation_J_m2": 4.53, "roomiest_hole_radius_A": 2.08, "roomiest_hole_radius_in_the_bulk_A": 1.76, "repeat_in_coincidence_cells": 1, "found_by": "A search of 2,444 trials on interatomic potentials, ranked by the learned PET-MAD, varied the grains' slide, the boundary's number of atoms and its repeat, at the crystal's composition. r²SCAN relaxed the lowest candidates, and this is the lowest of those that ended soundly, or the simplest that ties with it."}, "in_the_perfect_crystal": [{"form": "interstitial", "r²SCAN": {"nearest_site_of_the_clean_cell_A": 1.58, "guest_to_neighbours_A": {"Mo": [1.94, 1.94, 2.18, 2.18, 2.18, 2.18]}, "guest_Voronoi_volume_A3": 9.2, "largest_move_of_the_host_A": 0.37, "guest_Bader_charge_e": -1.55}}, {"form": "in place of Mo", "r²SCAN": {"site_without_the_guest": {"neighbours": "14 Mo at a mean 2.91 Å", "Voronoi_volume_A3": 15.6}, "guest_off_that_site_A": 1.31, "guest_to_neighbours_A": {"Mo": [2.12, 2.12, 2.12, 2.12, 2.12]}, "guest_Voronoi_volume_A3": 13.0, "largest_move_of_the_host_A": 0.28, "guest_Bader_charge_e": -1.35, "above_the_lowest_eV": 1.39}}], "at_the_boundary": [{"form": "interstitial, 0.7 Å from the plane", "such_places_per_nm2": 5.38, "r²SCAN": {"nearest_site_of_the_clean_cell_A": 1.88, "guest_to_neighbours_A": {"Mo": [2.07, 2.11, 2.29, 2.33, 2.4, 2.45, 2.47]}, "guest_Voronoi_volume_A3": 11.3, "largest_move_of_the_host_A": 0.2, "guest_Bader_charge_e": -1.47, "segregation_energy_eV": -1.85}}, {"form": "interstitial, 2.1 Å from the plane", "such_places_per_nm2": 5.38, "r²SCAN": {"nearest_site_of_the_clean_cell_A": 1.41, "guest_to_neighbours_A": {"Mo": [2.04, 2.08, 2.13, 2.18, 2.22, 2.23]}, "guest_Voronoi_volume_A3": 10.1, "largest_move_of_the_host_A": 0.67, "guest_Bader_charge_e": -1.53, "segregation_energy_eV": -1.76}}, {"form": "interstitial, 0.6 Å from the plane", "such_places_per_nm2": 5.38, "r²SCAN": {"nearest_site_of_the_clean_cell_A": 1.89, "guest_to_neighbours_A": {"Mo": [2.06, 2.07, 2.09, 2.09, 2.14, 2.16]}, "guest_Voronoi_volume_A3": 9.4, "largest_move_of_the_host_A": 0.18, "guest_Bader_charge_e": -1.57, "segregation_energy_eV": -1.67}}, {"form": "interstitial, 1.9 Å from the plane", "such_places_per_nm2": 5.38, "r²SCAN": {"nearest_site_of_the_clean_cell_A": 1.58, "guest_to_neighbours_A": {"Mo": [2.02, 2.06, 2.11, 2.13, 2.2, 2.24]}, "guest_Voronoi_volume_A3": 9.8, "largest_move_of_the_host_A": 0.53, "guest_Bader_charge_e": -1.54, "segregation_energy_eV": -1.5}}, {"form": "interstitial, 1.3 Å from the plane", "such_places_per_nm2": 5.38, "r²SCAN": {"nearest_site_of_the_clean_cell_A": 1.41, "guest_to_neighbours_A": {"Mo": [2.0, 2.03, 2.15, 2.18, 2.37, 2.39]}, "guest_Voronoi_volume_A3": 10.7, "largest_move_of_the_host_A": 0.86, "guest_Bader_charge_e": -1.49, "segregation_energy_eV": -1.31}}, {"form": "interstitial, 1.3 Å from the plane", "such_places_per_nm2": 5.38, "r²SCAN": {"nearest_site_of_the_clean_cell_A": 1.53, "guest_to_neighbours_A": {"Mo": [2.02, 2.04, 2.09, 2.1, 2.14, 2.19]}, "guest_Voronoi_volume_A3": 9.3, "largest_move_of_the_host_A": 0.5, "guest_Bader_charge_e": -1.54, "segregation_energy_eV": -1.3}}, {"form": "interstitial, 3.5 Å from the plane", "such_places_per_nm2": 5.38, "r²SCAN": {"nearest_site_of_the_clean_cell_A": 1.39, "guest_to_neighbours_A": {"Mo": [2.01, 2.05, 2.15, 2.17, 2.2, 2.2]}, "guest_Voronoi_volume_A3": 9.7, "largest_move_of_the_host_A": 0.65, "guest_Bader_charge_e": -1.53, "segregation_energy_eV": -1.21}}, {"form": "interstitial, 1.2 Å from the plane", "such_places_per_nm2": 5.38, "r²SCAN": {"nearest_site_of_the_clean_cell_A": 1.45, "guest_to_neighbours_A": {"Mo": [1.98, 2.01, 2.13, 2.22, 2.33, 2.4]}, "guest_Voronoi_volume_A3": 10.7, "largest_move_of_the_host_A": 0.61, "guest_Bader_charge_e": -1.53, "segregation_energy_eV": -1.18}}, {"form": "interstitial, on the plane", "such_places_per_nm2": 5.38, "r²SCAN": {"nearest_site_of_the_clean_cell_A": 1.58, "guest_to_neighbours_A": {"Mo": [1.99, 1.99, 2.17, 2.17, 2.34]}, "guest_Voronoi_volume_A3": 11.1, "largest_move_of_the_host_A": 0.41, "guest_Bader_charge_e": -1.47, "segregation_energy_eV": -1.15}}, {"form": "interstitial, 2.7 Å from the plane", "such_places_per_nm2": 5.38, "r²SCAN": {"nearest_site_of_the_clean_cell_A": 1.24, "guest_to_neighbours_A": {"Mo": [2.04, 2.07, 2.14, 2.14, 2.24, 2.26]}, "guest_Voronoi_volume_A3": 10.4, "largest_move_of_the_host_A": 0.96, "guest_Bader_charge_e": -1.51, "segregation_energy_eV": -1.02}}, {"form": "interstitial, 2.5 Å from the plane", "such_places_per_nm2": 5.38, "r²SCAN": {"nearest_site_of_the_clean_cell_A": 1.37, "guest_to_neighbours_A": {"Mo": [2.03, 2.04, 2.08, 2.08, 2.16, 2.22]}, "guest_Voronoi_volume_A3": 9.3, "largest_move_of_the_host_A": 0.7, "guest_Bader_charge_e": -1.55, "segregation_energy_eV": -0.96}}, {"form": "interstitial, 3.1 Å from the plane", "such_places_per_nm2": 5.38, "r²SCAN": {"nearest_site_of_the_clean_cell_A": 1.41, "guest_to_neighbours_A": {"Mo": [2.06, 2.1, 2.14, 2.15, 2.17, 2.2]}, "guest_Voronoi_volume_A3": 10.2, "largest_move_of_the_host_A": 0.88, "guest_Bader_charge_e": -1.51, "segregation_energy_eV": -0.96}}, {"form": "interstitial, 0.2 Å from the plane", "such_places_per_nm2": 5.38, "r²SCAN": {"nearest_site_of_the_clean_cell_A": 1.58, "guest_to_neighbours_A": {"Mo": [2.01, 2.02, 2.16, 2.16, 2.39, 2.41, 2.48]}, "guest_Voronoi_volume_A3": 9.9, "largest_move_of_the_host_A": 0.45, "guest_Bader_charge_e": -1.46, "segregation_energy_eV": -0.76}}, {"form": "interstitial, 0.6 Å from the plane", "such_places_per_nm2": 5.38, "r²SCAN": {"nearest_site_of_the_clean_cell_A": 1.5, "guest_to_neighbours_A": {"Mo": [1.97, 1.99, 2.13, 2.18, 2.34]}, "guest_Voronoi_volume_A3": 10.9, "largest_move_of_the_host_A": 0.51, "guest_Bader_charge_e": -1.47, "segregation_energy_eV": -0.74}}, {"form": "interstitial, 1.9 Å from the plane", "such_places_per_nm2": 5.38, "r²SCAN": {"nearest_site_of_the_clean_cell_A": 1.44, "guest_to_neighbours_A": {"Mo": [1.98, 1.99, 2.15, 2.17, 2.17, 2.22]}, "guest_Voronoi_volume_A3": 9.4, "largest_move_of_the_host_A": 0.54, "guest_Bader_charge_e": -1.56, "segregation_energy_eV": -0.61}}, {"form": "off its site, 0.9 Å from the plane, with one Mo site left empty 1.5 Å away", "such_places_per_nm2": 5.38, "r²SCAN": {"site_without_the_guest": {"neighbours": "11 Mo at a mean 2.80 Å", "Voronoi_volume_A3": 15.7}, "guest_off_that_site_A": 1.52, "guest_to_neighbours_A": {"Mo": [2.17, 2.17, 2.18, 2.19, 2.23, 2.38]}, "guest_Voronoi_volume_A3": 12.3, "largest_move_of_the_host_A": 0.48, "guest_Bader_charge_e": -1.41, "segregation_energy_eV": -0.45}}, {"form": "interstitial, 3.2 Å from the plane", "such_places_per_nm2": 5.38, "r²SCAN": {"nearest_site_of_the_clean_cell_A": 1.43, "guest_to_neighbours_A": {"Mo": [1.98, 1.98, 2.15, 2.16, 2.17, 2.19]}, "guest_Voronoi_volume_A3": 9.3, "largest_move_of_the_host_A": 0.55, "guest_Bader_charge_e": -1.55, "segregation_energy_eV": -0.43}}, {"form": "interstitial, 2.7 Å from the plane", "such_places_per_nm2": 5.38, "r²SCAN": {"nearest_site_of_the_clean_cell_A": 1.36, "guest_to_neighbours_A": {"Mo": [1.96, 1.99, 2.14, 2.17, 2.18, 2.24]}, "guest_Voronoi_volume_A3": 9.4, "largest_move_of_the_host_A": 0.62, "guest_Bader_charge_e": -1.56, "segregation_energy_eV": -0.42}}], "lowest_form": {"segregation_energy_eV": {"r²SCAN": -1.85, "PBEsol": -1.84, "RPBE": -1.62}, "agreement": "The methods agree on the sign. In r²SCAN, PBEsol and RPBE the boundary binds the guest. They span 0.23 eV, or 12% of the largest."}, "cohesion": {"method": "The cell is parted at the weakest cut that was found for the clean boundary (others may be as weak) by 13 Å of vacuum, with a dipole correction, and relaxed. The change in the work of separation is the guest's energy on the faces less that in its lowest form at the boundary (Rice and Wang's measure), so a positive one strengthens it and a negative one embrittles it. This is ideal brittle parting, with no plasticity, and it matters only as far as the guest gathers there. r²SCAN relaxed 6 of the potential's forms on the faces.", "lab_check": "This sort passed its lab check, of the sign of a guest's effect on cohesion in metals. Most of those measurements are loose, and the size of the change is unchecked.", "with_the_guest_in_its_lowest_form_on_or_just_under_either_face": {"form": "added, in the outermost plane of a face", "r²SCAN": {"guest_to_neighbours_A": {"Mo": [1.96, 2.03, 2.17, 2.18, 2.36]}, "largest_move_of_the_host_A": 0.62, "guest_Bader_charge_e": -1.4, "change_in_work_function_eV": -0.06, "segregation_energy_eV": -1.6}, "change_in_work_of_separation_eV_per_guest": {"r²SCAN": 0.25, "PBEsol": 0.37, "RPBE": 0.17}, "at_this_coverage": {"r²SCAN": {"J_m2": 0.04, "percent_of_the_clean_work": 1.0}}, "agreement": "The methods agree on the sign. In r²SCAN, PBEsol and RPBE it raises the work of separation of the boundary. They span 0.20 eV, or 54% of the largest."}, "with_the_guest_left_where_that_cut_finds_it": "the same form"}, "structure": {"about": "The lowest form at the boundary, relaxed in r²SCAN, in Å, from the guest outwards. The boundary is normal to z.", "cell": [[7.276, 6.806, 0.0], [-6.367, 6.806, 0.0], [0.0, 0.0, 25.746]], "atoms": "C 0.00 0.00 0.00; Mo -1.07 -0.36 1.74; Mo 0.98 -0.39 -1.83; Mo 0.02 -2.29 -0.10; Mo -0.09 2.02 -1.16; Mo 1.77 -0.43 1.57; Mo -1.82 -0.38 -1.60; Mo 0.76 2.05 1.16; Mo -1.97 2.15 1.19; Mo 2.66 2.05 -1.17; Mo 2.73 -2.39 -0.12; Mo -2.75 -2.39 -0.05; Mo -2.84 2.03 -1.14; Mo -0.13 -2.70 2.69; Mo -0.11 1.59 3.56; Mo -0.95 -2.76 -2.66; Mo -0.96 1.56 -3.55; Mo 3.63 -0.39 -1.71; Mo -3.74 -0.37 1.63; Mo 3.51 2.10 1.17; Mo 1.78 -2.79 -2.68; Mo 1.78 1.58 -3.56; Mo -0.06 -0.85 -4.32; Mo 0.79 -0.80 4.31; Mo -0.91 4.42 -0.09; Mo 2.63 -2.72 2.70; Mo 2.62 1.59 3.54; Mo 1.80 4.40 -0.09; Mo 4.49 -0.39 1.61; Mo -2.86 -2.73 2.71; Mo -1.96 -0.80 4.34; Mo -2.85 1.60 3.57; Mo -4.58 -0.40 -1.68; Mo -1.03 -4.66 1.19; Mo 0.86 4.05 -2.67; Mo -1.01 4.07 2.69; Mo 0.81 -4.79 -1.14; Mo 1.69 -4.64 1.18; Mo 1.70 4.08 2.68; Mo -1.85 4.04 -2.67; Mo 2.69 -0.86 -4.35; Mo -2.79 -0.84 -4.30; Mo -1.90 -4.77 -1.14; Mo -3.67 -2.75 -2.65; Mo -3.68 1.55 -3.53; Mo 3.53 -0.80 4.28; Mo 4.51 1.57 -3.54; Mo 0.85 -3.28 -5.18; Mo 0.85 1.08 -6.04; Mo -1.01 -3.23 5.20; Mo -1.00 1.14 6.04; Mo -0.06 3.53 -5.19; Mo -0.05 -5.24 -3.53; Mo 1.72 -3.22 5.19; Mo 0.81 -5.21 3.55; Mo 0.82 3.58 5.19; Mo 1.73 1.13 6.03; Mo -4.67 -0.79 4.30; Mo -1.88 -3.28 -5.17; Mo -1.88 1.08 -6.04; Mo 6.34 -0.40 -1.69; Mo -1.92 -5.21 3.54; Mo -1.91 3.58 5.19; Mo -6.44 -0.37 1.62; Mo 2.67 3.53 -5.18; Mo -2.79 3.53 -5.19; Mo 5.40 -0.85 -4.32; Mo -0.09 -1.28 6.85; Mo -5.51 -0.85 -4.30; Mo -0.98 -1.34 -6.86; Mo 3.58 1.09 -6.05; Mo -3.74 -3.24 5.19; Mo -3.74 1.14 6.04; Mo 1.75 -1.34 -6.86; Mo -0.11 6.01 4.29; Mo 2.64 -1.28 6.85; Mo -2.83 -1.28 6.85; Mo 4.45 1.13 6.02; Mo -4.61 1.08 -6.03; Mo -3.71 -1.34 -6.85; Mo -0.09 -5.67 6.03; Mo -0.09 3.09 7.70; Mo 4.48 -1.34 -6.87; Mo -0.99 3.02 -7.70; Mo -0.97 -5.72 -6.04; Mo 1.74 3.03 -7.70; Mo -0.08 -3.78 -7.69; Mo 0.82 -3.72 7.71; Mo -0.06 0.58 -8.59; Mo 0.83 0.66 8.57; Mo 2.64 3.08 7.70; Mo -1.91 -3.72 7.70; Mo -2.82 3.09 7.70; Mo 5.36 -1.28 6.84; Mo -1.90 0.66 8.57; Mo 0.84 5.47 -6.86; Mo -5.56 -1.28 6.84; Mo 2.65 -3.78 -7.69; Mo 2.67 0.58 -8.59; Mo -2.81 -3.78 -7.69; Mo -2.79 0.58 -8.59; Mo 3.56 0.66 8.57; Mo 0.83 -1.80 -9.33; Mo -1.00 -1.75 9.35; Mo 1.73 -1.75 9.35; Mo -1.90 -1.80 -9.33; Mo -4.63 0.66 8.57; Mo 3.56 -1.80 -9.34; Mo 5.39 0.58 -8.59; Mo -3.73 -1.75 9.35; Mo -5.52 0.58 -8.59; Mo 4.46 -1.75 9.35; Mo 0.83 2.50 -10.19; Mo -4.63 -1.80 -9.33; Mo -1.00 2.59 10.22; Mo -0.08 5.00 -9.34; Mo -0.99 -6.15 8.57; Mo -1.90 2.50 -10.18; Mo 0.82 5.06 9.35; Mo 1.73 2.59 10.22; Mo -0.09 -4.22 10.21; Mo 3.56 2.50 -10.19; Mo -0.99 -4.31 -10.18; Mo -3.73 2.59 10.22; Mo -0.09 0.22 11.18; Mo 1.74 -4.31 -10.19; Mo -1.04 0.17 -11.28; Mo -2.82 -4.22 10.22; Mo 1.69 0.17 -11.28; Mo 2.64 0.22 11.19; Mo -2.82 0.22 11.19; Mo -3.77 0.17 -11.28; Mo -0.06 -2.35 -11.69; Mo 0.87 -2.19 11.74; Mo -1.86 -2.19 11.74; Mo 4.42 0.17 -11.28; Mo 2.67 -2.35 -11.69; Mo -2.79 -2.35 -11.69; Mo 5.37 0.22 11.18; Mo 3.60 -2.19 11.74; Mo -5.55 0.22 11.18; Mo -0.97 4.46 -11.69; Mo -0.04 4.61 11.74; Mo 1.76 4.46 -11.69; Mo -4.59 -2.19 11.74; Mo 0.79 2.19 12.77; Mo -6.49 0.17 -11.28; Mo -1.94 2.19 12.77; Mo 3.52 2.19 12.77; Mo -1.03 -4.61 12.77; Mo 1.70 -4.61 12.77"}, "run_times": ["relaxations with the learned potential PET-MAD, which propose the guest's sites, 3 runs (128 to 150 atoms): 76 to 632 s each on 16 vCPUs (AMD EPYC).", "r²SCAN relaxation, 39 runs (128 to 151 atoms): 161 to 1,513 s each on 8 vCPUs (AMD EPYC, Intel Xeon).", "r²SCAN single point, with a search for lower electronic states, in the DFT code, 18 runs (128 to 151 atoms): 340 to 1,646 s each on 16 vCPUs (AMD EPYC, Intel Xeon).", "r²SCAN single point, with a search for lower electronic states, in the DFT code, 6 runs (129 to 151 atoms): 35 to 118 s each on one H200.", "r²SCAN single point, with a search for lower electronic states, in the DFT code (128 atoms): 37 s on one H100.", "PBEsol stresses of the perfect crystal, for its lattice, in the DFT code (1 atoms): 5 s on 16 vCPUs (AMD EPYC).", "PBEsol single point, with a search for lower electronic states, in the DFT code (129 atoms): 225 s on 16 vCPUs (AMD EPYC).", "PBEsol single point, with a search for lower electronic states, in the DFT code, 5 runs (128 to 151 atoms): 23 to 46 s each on one H200.", "RPBE stresses of the perfect crystal, for its lattice, in the DFT code (1 atoms): 4 s on 16 vCPUs (AMD EPYC).", "RPBE single point, with a search for lower electronic states, in the DFT code (129 atoms): 192 s on 16 vCPUs (AMD EPYC).", "RPBE single point, with a search for lower electronic states, in the DFT code, 5 runs (128 to 151 atoms): 22 to 39 s each on one H200.", "r²SCAN relaxation, 10 runs (150 to 151 atoms): 15 to 25 s each on one H200."]}